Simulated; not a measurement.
{"formula": "SrIrF6", "space_group": "C2/m", "property": "magnetic ordering temperature, exchange couplings and magnons", "method": {"name": "r²SCAN fit to collinear orders' energies, with a classical Monte Carlo", "program": "The DFT code and UppASD 6.0.2", "known_error": "On insulators in our tests, it came within a quarter of the measured ordering temperature for 8 of 17, and was mostly too high."}, "notes": ["These values belong to the calculated collinear order, which may well not be the real one, and another order would have others.", "The couplings are from the energies of collinear orders, with the relaxed crystal held. 20 runs were made, in cells of up to 32 atoms. The k-meshes have 40 to 105 points.", "The Curie–Weiss temperature is much rougher than an ordering temperature, and can have the wrong sign where couplings compete.", "A coupling's neighbours are the number of such pairs that an atom of its first site has, on average.", "With the same couplings, quantum spins S would have mean-field and Curie–Weiss temperatures (S + 1)/S times as large as these classical ones.", "The values leave out spin–orbit coupling.", "The remaining notes are on the crystal's structure and ground state.", "With spin–orbit coupling a gap in r²SCAN is usually too narrow, so it needn't be nearer the real one than the gap without.", "The magnetic orders were compared without spin–orbit coupling, which is strong on Ir, and can change which is lowest.", "r²SCAN can choose the wrong magnetic order, or give one to a crystal that really has none."], "caution": "The crystal's structure or ground state is in some doubt; see the notes after the results.", "values": {"curie_temperature_K": 1.7, "mean_field_temperature_K": 2.4, "curie_weiss_temperature_K": 2.4, "model_keeps_the_order": true, "magnon_bandwidth_meV": 2.8, "spin_wave_stiffness_meV_Å2": 4.2, "exchange_stiffness_pJ_per_m": 0.02, "mean_spins_with_what_they_induce_μB": {"Ir": 1.0}, "chief_couplings": [{"pair": "Ir–Ir", "distance_Å": 4.63, "neighbours": 2, "J_meV": 0.11}, {"pair": "Ir–Ir", "distance_Å": 4.87, "neighbours": 4, "J_meV": 0.12}, {"pair": "Ir–Ir", "distance_Å": 6.25, "neighbours": 4, "J_meV": 0.0}, {"pair": "Ir–Ir", "distance_Å": 6.4, "neighbours": 2, "J_meV": -0.01}, {"pair": "Ir–Ir", "distance_Å": 7.35, "neighbours": 2, "J_meV": -0.01}]}, "structure": {"cell": {"a": 6.4, "b": 7.351, "c": 4.628, "beta": 101.79}, "sites": [["Sr", "2a", 0, 0, 0], ["Ir", "2d", 0, 0.5, 0.5], ["F", "4i", 0.204, 0, 0.5648], ["F", "8j", 0.1143, 0.321, 0.7926]], "relaxed_in": "r²SCAN", "starting_structure": "a guess, made by putting other elements into another crystal's structure, and relaxing or resizing it with learned potentials"}, "ground_state": {"method": "r²SCAN", "program": "dft", "energy_above_hull_meV_per_atom": 6, "magnetic_order": "ferromagnetic", "kind_of_order_is_decided_in_this_method": false}, "notes_on_the_results": {"notes": ["They are fitted to E = −Σ J e·e over pairs of unit vectors, so a positive J favours parallel spins. There are 7 couplings, out to 7.4 Å, which take in those of longer bonds. Of the couplings, 2 are too small to tell from none, and taken as none. The fit misses the energies by 0.00 meV per spin, where those energies span 0.70 meV per spin.", "All of one atom's couplings add up to: Ir +0.63 meV.", "In the model this order is stable against every small turn, so no spiral, canting or other order lies lower.", "The magnons are from linear spin-wave theory without anisotropy. Their stiffness is the geometric mean of three principal values that run from 3.1 to 5.3 meV Å².", "The remaining notes are on the crystal's structure and ground state.", "The crystal's relaxation began in space group R-3m with 8 atoms in the primitive cell, and didn't keep that symmetry.", "The crystal lies 6 meV per atom above another structure of this formula, one built by analogy with a form of BaIrF₆, in space group P-1.", "The magnetic order is undecided, since the lowest states are too close to rank with confidence.", "Without a U, the gap in r²SCAN of a compound with moments on an open d shell can be several times too narrow."]}, "run_times": {"this_property": ["r²SCAN single point, 20 runs (spin-polarised): from 6 s (16 atoms, 80 k-points) to 25 s (32 atoms, 40 k-points) on 16 vCPUs (AMD EPYC), summing to 4.0 min.", "UppASD, classical Heisenberg Monte Carlo temperature scan with the model's ground state and spin waves (1 spin and 7 couplings per cell, supercells of some thousands of spins): 34 s on 16 vCPUs (AMD EPYC).", "Together these used 73 vCPU-minutes."]}}